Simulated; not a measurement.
{"formula": "ZnMnCr4Se8", "space_group": "F-43m", "property": "effective masses", "method": {"name": "r²SCAN without spin–orbit coupling or phonons, as the bare bands' conductivity masses, averaged over each edge's carriers at 300 K", "program": "The DFT code and BoltzTraP2 26.3.1", "known_error": "We have no test on magnets, whose masses depend strongly on the functional."}, "notes": ["The distance to the next band is the least at one k-point, among the states within 0.1 eV of the edge.", "A density-of-states mass is that of one band with both spins which would hold as many carriers.", "Spin–orbit coupling splits a degenerate valence top, and in our tests on nine cubic crystals made the holes' density-of-states mass 1.8 times lighter.", "The moments are held in their order, which a real crystal may have lost at 300 K. Another order, even of nearly the same energy, can halve or double a heavy mass.", "Coordinates of k are in the reciprocal axes of the conventional cell.", "The remaining notes are on the crystal's structure and ground state.", "r²SCAN can choose the wrong magnetic order, or give one to a crystal that really has none."], "caution": "The crystal's structure or ground state is in some doubt; see the notes after the results.", "values": {"electron_mass_mₑ": 0.7, "electron_density_of_states_mass_mₑ": 1.2, "effective_density_of_conduction_states_at_300_K_per_cm3": 3.3e+19, "conduction_bottom_at": "near k = (0.86, 0, 0)", "distance_to_the_next_conduction_band_of_its_spin_eV": 0.01, "distance_to_the_conduction_bottom_of_the_other_spin_eV": 0.17, "hole_mass_mₑ": 2.1, "hole_density_of_states_mass_mₑ": 2.7, "effective_density_of_valence_states_at_300_K_per_cm3": 1.1e+20, "valence_top_at": "Γ", "distance_to_the_next_valence_band_of_its_spin_eV": 0.0, "distance_to_the_valence_top_of_the_other_spin_eV": 0.58}, "structure": {"cell": {"a": 10.598}, "sites": [["Zn", "4a", 0, 0, 0], ["Mn", "4c", 0.25, 0.25, 0.25], ["Cr", "16e", 0.6251, 0.6251, 0.6251], ["Se", "16e", 0.3857, 0.3857, 0.3857], ["Se", "16e", 0.8656, 0.8656, 0.8656]], "relaxed_in": "r²SCAN", "starting_structure": "a guess, made by putting other elements into another crystal's structure, and relaxing or resizing it with learned potentials"}, "ground_state": {"method": "r²SCAN", "program": "dft", "energy_above_hull_meV_per_atom": 0, "magnetic_order": "ferromagnetic"}, "notes_on_the_results": {"notes": ["Three bands of one spin meet at the valence top.", "The remaining notes are on the crystal's structure and ground state.", "The gap depends on the magnetic order: on the k-points of the final runs in r²SCAN, an order with opposed spins at +9.5 meV per Mn or Cr atom has a gap about 0.4 eV wider than the given order's.", "Without a U, the gap in r²SCAN of a compound with moments on an open d shell can be several times too narrow."]}, "run_times": {"this_property": ["r²SCAN single point with band energies, 6 runs (14 atoms, 128 k-points, spin-polarised): from 15 s (bands at 16 k-points) to 1.9 min (bands at 320 k-points) on 16 vCPUs (AMD EPYC), summing to 5.6 min.", "r²SCAN single point with band energies (14 atoms, 128 k-points, bands at 1 k-point, spin-polarised): 28 s on 4 vCPUs (AMD EPYC).", "BoltzTraP2, band interpolation and Boltzmann transport (14 atoms, 8 bands, 256 irreducible k-points): 11 s on 4 vCPUs (AMD EPYC).", "Together these used 92 vCPU-minutes."]}}